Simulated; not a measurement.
{"series": "Adsorption of water and the alcohols, ROH, on bare bixbyite In₂O₃(111)", "what_changes": "the group R", "about": "These values are gathered from the members' own records, and the series may have further members that aren't given here. A pair of members is compared in the methods that have both. The methods disagree on it if two put it in opposite orders, each by more than any stated margin, and it's otherwise too close to tell if one is within that margin. Signs are counted likewise. A percentage is null where the mean size is within the margin. Agreement between methods doesn't show that they're right.", "quantities": [{"quantity": "adsorption energy, in eV", "methods_and_checks": ["Plane-wave PAW DFT, with one adsorbate in a periodic slab's cell. A learned potential proposed the poses, r²SCAN+rVV10 relaxed the best, and the other functionals took its lowest structure, which they relaxed again on metals and left as it was elsewhere, so another form may be lower in them. Each value is for the lowest structure found in which the adsorbate stays whole, counted from the clean slab and the free adsorbate, and is negative for binding. A member that reacted in every start, or in effect in its lowest structure, is missing. Reactions weren't searched for and no barrier was calculated, so a member with no remark on a lower product may be only metastable too. Members can also differ in their cell, as each one's coverage shows, and unlike surfaces in their slab's thickness and in how fully they're ended."], "members": [{"member": "H2O", "note": "0.6 per nm²; O bonded to the surface's In at 2.35 Å, hydrogen-bonded", "r²SCAN+rVV10": -1.0, "rev-vdW-DF2": -0.83, "RPBE-D3": -0.68, "HSE06-D3": -0.92, "ωB97M-V": -0.95}, {"member": "MeOH", "note": "0.6 per nm²; O bonded to the surface's In at 2.33 Å, hydrogen-bonded", "r²SCAN+rVV10": -1.12, "rev-vdW-DF2": -0.96, "RPBE-D3": -0.83, "HSE06-D3": -1.05, "ωB97M-V": -1.1}, {"member": "EtOH", "note": "0.6 per nm²; O bonded to the surface's In at 2.36 Å, hydrogen-bonded", "r²SCAN+rVV10": -1.24, "rev-vdW-DF2": -1.03, "RPBE-D3": -0.91, "HSE06-D3": -1.17, "ωB97M-V": -1.22}, {"member": "iPrOH", "note": "0.6 per nm²; O bonded to the surface's In at 2.39 Å, hydrogen-bonded", "r²SCAN+rVV10": -1.33, "rev-vdW-DF2": -1.11, "RPBE-D3": -1.0, "HSE06-D3": -1.27, "ωB97M-V": -1.33}], "agreement": {"margin": 0.05, "all methods": {"on_each_member's_sign": {"agree": 4, "disagree": 0}, "on_each_pair's_order": {"agree": 6, "disagree": 0}}, "rev-vdW-DF2 against r²SCAN+rVV10": {"on_each_member's_sign": {"agree": 4, "disagree": 0}, "on_each_pair's_order": {"agree": 6, "disagree": 0}, "mean_difference": 0.19, "mean_absolute_difference_as_percent_of_the_mean_size": 16.2, "mean_absolute_difference_in_changes_between_members_as_percent_of_their_mean_size": 19.8}, "RPBE-D3 against r²SCAN+rVV10": {"on_each_member's_sign": {"agree": 4, "disagree": 0}, "on_each_pair's_order": {"agree": 6, "disagree": 0}, "mean_difference": 0.318, "mean_absolute_difference_as_percent_of_the_mean_size": 27.1, "mean_absolute_difference_in_changes_between_members_as_percent_of_their_mean_size": 11.7}, "HSE06-D3 against r²SCAN+rVV10": {"on_each_member's_sign": {"agree": 4, "disagree": 0}, "on_each_pair's_order": {"agree": 6, "disagree": 0}, "mean_difference": 0.07, "mean_absolute_difference_as_percent_of_the_mean_size": 6.0, "mean_absolute_difference_in_changes_between_members_as_percent_of_their_mean_size": 5.4}, "ωB97M-V against r²SCAN+rVV10": {"on_each_member's_sign": {"agree": 4, "disagree": 0}, "on_each_pair's_order": {"agree": 6, "disagree": 0}, "mean_difference": 0.0225, "mean_absolute_difference_as_percent_of_the_mean_size": 1.9, "mean_absolute_difference_in_changes_between_members_as_percent_of_their_mean_size": 13.5}}}]}